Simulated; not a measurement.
{"formula": "Rb2ZnGe2O6", "space_group": "C222_1", "property": "Bader charges", "method": {"name": "r²SCAN, with Bader's analysis of the density", "program": "our DFT code", "known_error": "In our tests on over 100 crystals, our DFT code's and VASP's mean charges of an element differed by 0.01 e in the median, and by about 0.3 e at most, in perchlorates, where our DFT code's match a calculation with all the electrons."}, "notes": ["A Bader charge is not an oxidation state: in a salt it's usually smaller, and in an alloy it also counts how the atoms share the space.", "Our own script averages the atoms' charges, and gives any maximum of the density on a bond between two like atoms of a non-metal or metalloid to those atoms.", "The remaining notes are on the crystal's structure and ground state.", "The gap in r²SCAN is typically 20 to 30% too narrow, by our tests."], "structure": {"cell": {"a": 6.609, "b": 9.86, "c": 10.962}, "sites": [["Rb", "8c", 0.1152, 0.1738, 0.0752], ["Zn", "4b", 0, 0.8085, 0.25], ["Ge", "8c", 0.1555, 0.4828, 0.8607], ["O", "4a", 0.5129, 0, 0], ["O", "4b", 0, 0.4375, 0.25], ["O", "8c", 0.1269, 0.0798, 0.625], ["O", "8c", 0.1964, 0.313, 0.83]], "relaxed_in": "r²SCAN", "starting_structure": "a guess, made by putting other elements into another crystal's structure, and relaxing or resizing it with learned potentials"}, "values": {"mean_charges_e": {"Rb": 0.87, "Zn": 1.33, "Ge": 2.43, "O": -1.32}, "mean_basin_volumes_Å3": {"Rb": 25.6, "Zn": 11.2, "Ge": 8.0, "O": 16.7}}, "ground_state": {"method": "r²SCAN", "program": "our DFT code", "energy_above_hull_meV_per_atom": 0, "magnetic_order": "none"}, "run_times": {"this_property": ["Our DFT code, r²SCAN single point with Bader charges (22 atoms, 120 k-points): 74 s on 4 vCPUs (Intel Xeon)."]}}